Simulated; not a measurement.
{"series": "Adsorption of ethyl compounds, EtX, on Si₀.₅Ge₀.₅(100)-(2×1), with one H on each dimer atom", "what_changes": "the head group X", "about": "These values are gathered from the members' own records, and the series may have further members that aren't given here. A pair of members is compared in the methods that have both. The methods disagree on it if two put it in opposite orders, each by more than any stated margin, and it's otherwise too close to tell if one is within that margin. Signs are counted likewise. A percentage is null where the mean size is within the margin. Agreement between methods doesn't show that they're right.", "quantities": [{"quantity": "adsorption energy, in eV", "methods_and_checks": ["Plane-wave PAW DFT, with one adsorbate in a periodic slab's cell. A learned potential proposed the poses, r²SCAN+rVV10 relaxed the best, and the other functionals took its lowest structure, which they relaxed again on metals and left as it was elsewhere, so another form may be lower in them. Each value is for the lowest structure found in which the adsorbate stays whole, counted from the clean slab and the free adsorbate, and is negative for binding. A member that reacted in every start, or in effect in its lowest structure, is missing. Reactions weren't searched for and no barrier was calculated, so a member with no remark on a lower product may be only metastable too. Members can also differ in their cell, as each one's coverage shows, and unlike surfaces in their slab's thickness and in how fully they're ended."], "members": [{"member": "C2H6", "note": "0.8 per nm²; no bond to the surface; its class is unchecked against measurements", "r²SCAN+rVV10": -0.2, "rev-vdW-DF2": -0.19, "RPBE-D3": -0.2, "HSE06-D3": -0.25, "ωB97M-V": -0.25}, {"member": "EtNH2", "note": "0.8 per nm²; no bond to the surface; its class is unchecked against measurements", "r²SCAN+rVV10": -0.33, "rev-vdW-DF2": -0.3, "RPBE-D3": -0.3, "HSE06-D3": -0.37, "ωB97M-V": -0.4}, {"member": "EtOH", "note": "0.8 per nm²; no bond to the surface; its class is unchecked against measurements", "r²SCAN+rVV10": -0.35, "rev-vdW-DF2": -0.31, "RPBE-D3": -0.29, "HSE06-D3": -0.35, "ωB97M-V": -0.41}, {"member": "EtSH", "note": "0.8 per nm²; no bond to the surface; its class is unchecked against measurements", "r²SCAN+rVV10": -0.28, "rev-vdW-DF2": -0.27, "RPBE-D3": -0.27, "HSE06-D3": -0.38, "ωB97M-V": -0.35}, {"member": "EtCOOH", "note": "0.8 per nm²; no bond to the surface; the search also met a lower product of a reaction, at -1.16 eV in r²SCAN+rVV10; its class is unchecked against measurements", "r²SCAN+rVV10": -0.38, "rev-vdW-DF2": -0.32, "RPBE-D3": -0.26, "HSE06-D3": -0.4, "ωB97M-V": -0.48}, {"member": "EtI", "note": "0.8 per nm²; no bond to the surface; its class is unchecked against measurements", "r²SCAN+rVV10": -0.33, "rev-vdW-DF2": -0.31, "RPBE-D3": -0.34, "HSE06-D3": -0.47, "ωB97M-V": -0.41}], "agreement": {"margin": 0.05, "all methods": {"on_each_member's_sign": {"agree": 6, "disagree": 0}, "on_each_pair's_order": {"agree": 5, "disagree": 1, "too_close_to_tell": 9}}, "rev-vdW-DF2 against r²SCAN+rVV10": {"on_each_member's_sign": {"agree": 6, "disagree": 0}, "on_each_pair's_order": {"agree": 5, "disagree": 0, "too_close_to_tell": 10}, "mean_difference": 0.0283, "mean_absolute_difference_as_percent_of_the_mean_size": 9.1, "mean_absolute_difference_in_changes_between_members_as_percent_of_their_mean_size": 31.5}, "RPBE-D3 against r²SCAN+rVV10": {"on_each_member's_sign": {"agree": 6, "disagree": 0}, "on_each_pair's_order": {"agree": 5, "disagree": 0, "too_close_to_tell": 10}, "mean_difference": 0.035, "mean_absolute_difference_as_percent_of_the_mean_size": 12.3, "mean_absolute_difference_in_changes_between_members_as_percent_of_their_mean_size": 76.6}, "HSE06-D3 against r²SCAN+rVV10": {"on_each_member's_sign": {"agree": 6, "disagree": 0}, "on_each_pair's_order": {"agree": 5, "disagree": 0, "too_close_to_tell": 10}, "mean_difference": -0.0583, "mean_absolute_difference_as_percent_of_the_mean_size": 18.7, "mean_absolute_difference_in_changes_between_members_as_percent_of_their_mean_size": 85.6}, "ωB97M-V against r²SCAN+rVV10": {"on_each_member's_sign": {"agree": 6, "disagree": 0}, "on_each_pair's_order": {"agree": 7, "disagree": 0, "too_close_to_tell": 8}, "mean_difference": -0.0717, "mean_absolute_difference_as_percent_of_the_mean_size": 23.0, "mean_absolute_difference_in_changes_between_members_as_percent_of_their_mean_size": 27.9}}}]}